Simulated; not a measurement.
{"material": "amorphous Ge₂₃Te₇₇", "family": "chalcogenide glasses", "design": {"Ge": 23, "As": 0, "Sb": 0, "Si": 0, "Ga": 0, "chalcogens": {"Te": 100}}, "nominal_atomic_percent": {"Ge": 23, "Te": 77.0}, "method": "One small cell of this glass, which a learned potential quenched from the melt. r²SCAN-D3 in the DFT code relaxed the atoms without spin, in a cell whose volume the potential had set, and HSE06 was run on the result. A gap lies between a cell's highest filled and lowest empty levels at Γ. The gap without tail states leaves about four orbitals per hundred atoms out of each band. The formation energy is from the elements' crystals, with no correction. The quench is many orders of magnitude faster than any real melt's, and the glass has no hydrogen or pores, so a deposited film may be denser or lighter. This composition may crystallise or unmix when it is really melted. In tests r²SCAN-D3 lowered the potential's resting cells by 20 to 75 meV/atom, so the potential's structures are approximate.", "check_against_measurements": "None of these values has been checked against measurements.", "atoms_in_the_cell": {"Ge": 19, "Te": 62}, "shows_crystalline_order": false, "formation_energy_ev_per_atom": 0.076, "r2scan_gap_ev": 0.27, "r2scan_gap_without_tail_states_ev": 0.909, "hse06_gap_ev": 0.47, "hse06_gap_without_tail_states_ev": 1.217, "relaxation": {"converged": true, "steps": 19, "energy_change_ev": -3.081, "largest_force_left_ev_per_angstrom": 0.037}, "structure_from_the_learned_potential": {"cubic_cell_side_angstrom": 14.229, "positions_angstrom": {"Ge": [[2.406, 12.061, 7.166], [5.485, 8.263, 8.98], [10.999, 0.087, 11.19], [2.448, 10.085, 13.889], [7.78, 5.763, 10.912], [9.811, 2.8, 9.101], [13.74, 10.212, 7.573], [9.393, 6.563, 5.752], [5.033, 8.434, 11.456], [3.026, 0.443, 4.329], [5.617, 14.228, 6.857], [2.914, 3.56, 2.209], [10.548, 11.792, 2.619], [3.926, 0.052, 0.662], [11.754, 4.583, 11.98], [2.311, 1.581, 7.766], [8.152, 9.143, 3.329], [8.761, 7.772, 8.074], [6.049, 10.763, 0.43]], "Te": [[14.105, 5.716, 12.178], [7.246, 9.946, 8.078], [10.171, 5.989, 13.579], [9.083, 11.267, 11.536], [3.129, 5.99, 6.478], [0.678, 11.66, 9.333], [11.862, 11.824, 11.41], [1.489, 2.583, 0.259], [3.572, 5.974, 1.56], [1.215, 10.155, 5.537], [10.424, 8.036, 3.878], [10.544, 14.028, 1.289], [4.718, 12.607, 5.032], [4.067, 9.647, 1.658], [0.734, 3.516, 8.501], [8.11, 9.059, 0.664], [5.142, 13.01, 9.11], [0.237, 1.187, 11.311], [6.778, 3.027, 0.364], [3.375, 8.58, 7.447], [11.908, 1.195, 4.989], [8.203, 0.153, 6.68], [7.299, 5.463, 4.582], [0.07, 10.442, 0.703], [9.621, 1.279, 3.421], [10.181, 4.082, 1.399], [11.417, 4.833, 5.928], [3.039, 3.745, 12.458], [1.787, 7.195, 3.319], [5.124, 1.878, 12.643], [6.079, 7.918, 4.34], [0.901, 14.195, 6.231], [13.14, 8.217, 11.567], [11.426, 4.823, 9.351], [1.471, 3.408, 4.379], [13.386, 6.785, 5.819], [13.346, 7.798, 8.514], [13.648, 1.932, 2.826], [2.99, 12.39, 12.691], [11.387, 0.751, 8.716], [12.025, 1.999, 12.813], [8.318, 3.152, 11.24], [5.108, 2.144, 2.55], [6.367, 13.169, 1.216], [8.385, 11.612, 4.103], [5.837, 10.91, 12.035], [2.926, 5.047, 9.136], [10.842, 9.982, 0.736], [6.672, 5.918, 8.46], [8.35, 2.91, 6.931], [13.913, 7.781, 1.591], [12.766, 4.626, 2.171], [12.751, 11.568, 4.068], [0.302, 13.263, 13.1], [4.547, 2.385, 6.642], [3.047, 0.456, 10.01], [2.482, 8.308, 11.967], [8.451, 14.004, 11.63], [9.522, 7.746, 10.712], [11.608, 11.334, 6.579], [1.952, 13.318, 2.304], [6.033, 6.403, 12.754]]}}, "structure_relaxed_by_dft": {"cubic_cell_side_angstrom": 14.229, "positions_angstrom": {"Ge": [[2.449, 11.502, 7.525], [5.424, 8.564, 8.925], [10.875, 0.212, 11.13], [2.273, 9.986, 13.809], [8.464, 6.395, 10.824], [9.837, 2.784, 8.67], [13.596, 9.951, 7.597], [9.519, 6.677, 5.636], [5.017, 8.639, 11.394], [2.973, 0.239, 4.552], [5.448, 13.925, 6.998], [2.948, 3.575, 2.468], [10.524, 11.82, 2.581], [3.815, 0.184, 0.743], [11.607, 4.448, 11.601], [2.291, 1.454, 8.093], [8.261, 9.235, 3.531], [8.68, 8.43, 7.465], [5.88, 10.878, 0.513]], "Te": [[14.128, 5.23, 11.87], [6.782, 10.673, 8.119], [10.51, 6.002, 13.525], [9.244, 11.265, 10.289], [3.383, 5.88, 6.616], [0.531, 11.368, 9.428], [11.668, 12.067, 11.736], [1.698, 2.89, 0.265], [4.007, 5.913, 2.133], [0.92, 9.709, 5.504], [10.473, 7.948, 3.55], [10.722, 14.174, 1.427], [4.674, 12.456, 5.013], [3.912, 9.577, 1.601], [0.642, 3.432, 8.667], [7.815, 9.034, 0.91], [4.602, 12.629, 9.16], [0.338, 1.277, 11.384], [6.585, 3.385, 1.234], [3.349, 8.611, 7.261], [12.247, 0.9, 5.181], [8.045, 14.082, 7.13], [7.326, 5.58, 4.541], [14.097, 10.05, 0.632], [9.955, 1.285, 3.722], [10.234, 4.095, 1.272], [11.404, 4.832, 5.772], [3.469, 4.301, 12.847], [1.687, 7.028, 3.173], [5.567, 2.547, 13.071], [6.301, 8.116, 4.84], [1.153, 13.847, 6.579], [13.3, 7.788, 11.483], [11.225, 5.0, 8.765], [1.159, 3.172, 4.37], [13.346, 6.953, 5.536], [13.514, 7.434, 8.426], [13.869, 1.535, 2.6], [2.837, 12.398, 12.83], [11.457, 0.741, 8.608], [11.939, 1.967, 12.784], [8.258, 2.927, 10.757], [4.873, 1.856, 3.05], [6.336, 13.286, 1.142], [8.407, 11.74, 4.116], [5.758, 11.06, 12.174], [2.888, 4.94, 9.166], [10.19, 10.307, 0.352], [6.989, 6.502, 8.483], [8.263, 2.549, 6.566], [14.037, 7.309, 1.161], [12.729, 4.239, 2.443], [12.682, 11.081, 3.931], [0.237, 13.545, 13.427], [4.565, 2.168, 7.033], [3.092, 0.753, 10.467], [2.446, 8.281, 11.827], [8.291, 0.237, 11.432], [10.038, 8.588, 9.968], [11.409, 10.912, 6.45], [1.803, 13.397, 2.448], [6.406, 6.753, 12.477]]}}, "run_times": ["a learned potential's quench at 0.5 K/ps in LAMMPS, 4 melts to a run, 4 runs (400 atoms): 5,427 to 5,471 s each on 4 vCPUs (AMD EPYC).", "a learned potential's quench of 6 small cells in LAMMPS (79 atoms): 268 s on 4 vCPUs (AMD EPYC).", "r²SCAN-D3 relaxation, 6 runs (79 to 81 atoms): 150 to 1,007 s each on 16 vCPUs (AMD EPYC, Intel Xeon).", "r²SCAN-D3 single point, 6 runs (79 to 81 atoms): 9 to 21 s each on 16 vCPUs (AMD EPYC).", "HSE06 single point, 6 runs (79 to 81 atoms): 32 to 57 s each on 16 vCPUs (AMD EPYC)."]}